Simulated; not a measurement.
{"material": "F-43m GaN(110) on P-3m1 HfS₂(0001)", "family": "junctions of semiconductors and insulators", "design": {"substrate": "HfS2", "film": "GaN F-43m", "fit": 1}, "method": "One abrupt interface between two stoichiometric slabs in vacuum, at 0 K, with the film strained to the substrate. Each crystal was relaxed beforehand in r²SCAN+rVV10 in VASP. The learned potential PET-MAD ranked its faces and endings, and with D3 chose the arrangement, and but for a ferromagnet set the film's thinning and inner displacements and each slab's far face, which DFT holds as they are. r²SCAN+rVV10 in our DFT code (PAW, 480 eV, dipole correction) relaxed up to 6 Å on each side of the interface, and the same atoms of each slab alone, for up to three pairs of endings. The values are those of the pair with the highest work of separation less what its two cuts cost in the potential. Band edges are those of the unstrained bulk crystals in HSE06, plus any spin–orbit shift from r²SCAN in VASP, lined up by the atoms' potentials in each slab's middle, and followed to the interface along any field there.", "check_against_measurements": {"summary": "The valence offsets were compared with published measurements on 103 pairs, whatever face was measured, and the conduction offsets on 40, many of them derived from measured gaps. They were 0.91 and 0.93 eV off (root mean square). Half of the valence offsets were within 0.38 eV, but 19 missed by over 1 eV, and the worst by 3.9 eV. Sorted afterwards, those with a face that is said to be made neutral by a partly filled plane, or with a warning of a field, did no better than predicting no change, and those with a gap of over 6 eV were about 1.2 eV off. The work and the dipole are unchecked. About a fifth of the library was added after this comparison: most of its magnets, ordered alloys and semimetals, every crystal of over 24 atoms, and those with Pr, Nd or a noble gas.", "properties": {"valence offset": {"bar": "missed, with a mean error in a change of 0.92 eV, against a bar of 0.35 and 1.76 for predicting no change", "least_change_taken_as_resolved": "0.95 eV"}, "conduction offset": {"bar": "missed, with a mean error in a change of 0.70 eV, against a bar of 0.35 and 1.42 for predicting no change", "least_change_taken_as_resolved": "0.95 eV"}}}, "known_limit": "Our DFT code often warns that a k-mesh, which is shifted off Γ, lacks the crystal's symmetry. For 107 bulk crystals with that warning, the HSE06 gaps were within 0.1 eV of VASP's. Its effect on the slabs is untested.", "warnings": ["Nothing tests whether the two crystals would react, or whether this interface could be grown. Other faces, endings or oxygen contents can give very different values."], "substrate": {"formula": "HfS2", "space_group": "P-3m1", "lattice_lengths_A": [3.63, 3.63, 5.885], "face": "(0001)", "cells_in_the_ending": 1, "outer_planes_before_relaxing": "S, Hf at 1.4 Å, S at 2.9 Å", "hse06_gap_eV": 1.85, "spin_orbit_coupling_included": true, "bare_ionisation_energy_eV": 6.81, "bare_electron_affinity_eV": 4.96}, "film": {"formula": "GaN", "space_group": "F-43m", "lattice_lengths_A": [4.497, 4.497, 4.497], "face": "(110)", "cells_in_the_ending": 1, "outer_planes_before_relaxing": "GaN, GaN at 1.6 Å", "hse06_gap_eV": 3.0, "spin_orbit_coupling_included": true, "bare_ionisation_energy_eV": 6.68, "bare_electron_affinity_eV": 3.67}, "fit": "4 cells of GaN(110) on 5 of HfS₂(0001), with [1-10] along [1-100], in 57.1 Å² and 156 atoms; the film is strained by +0.9% and −1.1% in the plane and −0.1% along its normal", "values": {"valence_offset_eV": 0.58, "conduction_offset_eV": 1.74, "work_of_separation_J_per_m2": 0.4, "shortest_distance_across_A": 2.78, "interface_dipole_eV": 0.45, "alignment": "staggered (type II), with the lower conduction edge in HfS₂ and the higher valence edge in GaN"}, "standard_errors": {}, "definitions": {"valence_offset_eV": "The film's valence edge less the substrate's.", "conduction_offset_eV": "The film's conduction edge less the substrate's.", "work_of_separation_J_per_m2": "The energy to part the interface into two relaxed slabs, with the film still strained.", "shortest_distance_across_A": "The shortest distance between an atom of the substrate and one of the film.", "interface_dipole_eV": "How far joining raises the film's levels against the substrate's, from where a common vacuum level puts them."}, "search": ["the learned potential PET-MAD, with D3's dispersion, relaxed 32 placings, and has a work of separation of 0.51 J/m² for this one", "HfS₂ ends, before relaxing and in one cell of its face, in S, Hf at 1.4 Å, S at 2.9 Å", "GaN ends, before relaxing and in one cell of its face, in GaN, GaN at 1.6 Å"], "other_endings": [], "bonding": "shortest distance across 2.78 Å (Ga–S, the film's atom first); contacts within 1.17 times their covalent radii and 0.7 Å of both atoms' shortest: none", "structure": {"cell_A": [[0.0, 6.287, 0.0], [-9.075, -3.144, 0.0], [0.0, 0.0, 53.76]], "symbols": "S Hf S S Hf S S Hf S S Hf S S Hf S S Hf S S Hf S S Hf S S Hf S S Hf S S Hf S S Hf S S Hf S S Hf S S Hf S S Hf S S Hf S S Hf S S Hf S S Hf S Ga N Ga N Ga N Ga N Ga N Ga N Ga N Ga N Ga N Ga N Ga N Ga N Ga N Ga N Ga N Ga N Ga N Ga N Ga N Ga N Ga N Ga N Ga N Ga N Ga N Ga N Ga N Ga N Ga N Ga N Ga N Ga N Ga N Ga N Ga N Ga N Ga N Ga N Ga N Ga N Ga N Ga N Ga N Ga N Ga N Ga N Ga N Ga N", "substrate_atoms": 60, "positions_from_the_learned_potential_A": [[-5.45, 1.04, 6.61], [-7.27, -0.01, 8.05], [-7.26, 2.09, 9.48], [-5.44, 1.05, 12.49], [-7.26, 0.0, 13.93], [-7.26, 2.1, 15.37], [-5.44, 1.05, 18.38], [-7.26, 0.0, 19.82], [-7.26, 2.1, 21.25], [-5.42, 1.0, 24.25], [-7.28, -0.01, 25.65], [-7.23, 2.07, 27.1], [-1.82, 1.04, 6.61], [-3.64, -0.01, 8.05], [-3.63, 2.09, 9.48], [-1.81, 1.05, 12.49], [-3.63, 0.0, 13.93], [-3.63, 2.1, 15.37], [-1.81, 1.05, 18.38], [-3.63, 0.0, 19.82], [-3.63, 2.1, 21.25], [-1.82, 1.0, 24.24], [-3.61, -0.01, 25.72], [-3.61, 2.1, 27.06], [-3.63, 4.18, 6.61], [-5.45, 3.13, 8.05], [-5.45, -1.06, 9.48], [-3.63, 4.19, 12.49], [-5.44, 3.14, 13.93], [-5.44, -1.05, 15.37], [-3.63, 4.19, 18.38], [-5.44, 3.14, 19.82], [-5.44, -1.05, 21.25], [-3.64, 4.22, 24.24], [-5.44, 3.1, 25.64], [-5.48, -1.08, 27.14], [-7.26, -2.1, 6.61], [-0.01, 6.27, 8.05], [-0.0, 2.09, 9.48], [-7.26, -2.1, 12.49], [0.0, 0.0, 13.93], [-0.0, 2.1, 15.37], [-7.26, -2.1, 18.38], [0.0, 0.0, 19.82], [-0.0, 2.1, 21.25], [-7.25, -2.11, 24.23], [-9.05, 3.12, 25.65], [-0.03, 2.08, 27.05], [-0.0, 4.18, 6.61], [-1.82, 3.13, 8.05], [-1.82, 5.23, 9.48], [-0.0, 4.19, 12.49], [-1.81, 3.14, 13.93], [-1.81, 5.24, 15.37], [-0.0, 4.19, 18.38], [-1.81, 3.14, 19.82], [-1.81, 5.24, 21.25], [-9.07, 1.04, 24.21], [-1.83, 3.12, 25.61], [-1.77, 5.2, 27.17], [-7.22, 0.48, 46.91], [-6.31, -1.09, 47.15], [-0.62, 5.2, 45.59], [-8.58, 0.48, 45.55], [-7.43, 0.48, 43.94], [-6.29, 2.06, 43.97], [-0.63, 5.2, 42.38], [-8.57, 0.48, 42.38], [-7.44, 0.48, 40.79], [-6.3, 2.06, 40.79], [-0.63, 2.06, 39.2], [-8.57, 0.48, 39.2], [-7.44, 0.48, 37.62], [-6.3, -1.09, 37.61], [-0.63, 5.2, 36.03], [-8.57, 0.48, 36.03], [-7.44, 0.48, 34.44], [-6.3, 2.06, 34.46], [-0.62, 5.2, 32.86], [-8.56, 0.49, 32.87], [-7.43, 0.49, 31.24], [-6.31, 2.06, 31.29], [-0.48, 5.2, 29.83], [-8.59, 0.5, 29.73], [-2.68, 0.48, 46.91], [-1.77, 5.2, 47.15], [-5.16, 2.06, 45.59], [-4.04, 0.48, 45.55], [-2.89, 0.48, 43.94], [-1.75, 2.06, 43.97], [-5.17, 2.06, 42.38], [-4.03, 0.48, 42.38], [-2.9, 0.48, 40.79], [-1.76, 2.06, 40.79], [-5.17, -1.09, 39.2], [-4.03, 0.48, 39.2], [-2.9, 0.48, 37.62], [-1.76, 5.2, 37.61], [-5.17, 2.06, 36.03], [-4.03, 0.48, 36.03], [-2.9, 0.48, 34.44], [-1.76, 2.06, 34.45], [-5.16, 2.06, 32.89], [-4.02, 0.49, 32.87], [-2.89, 0.48, 31.24], [-1.78, 2.06, 31.27], [-4.96, 2.06, 29.92], [-4.05, 0.48, 29.72], [-7.22, 3.63, 46.91], [-6.31, 2.05, 47.15], [-0.62, 2.06, 45.59], [-8.58, -2.66, 45.55], [-7.43, 3.63, 43.94], [-6.29, -1.09, 43.97], [-0.63, 2.06, 42.38], [-8.57, -2.66, 42.38], [-7.44, 3.63, 40.79], [-6.3, -1.09, 40.79], [-0.63, 5.2, 39.2], [-8.57, -2.66, 39.2], [-7.44, 3.63, 37.62], [-6.3, 2.06, 37.61], [-0.63, 2.06, 36.03], [-8.57, -2.66, 36.03], [-7.44, 3.63, 34.44], [-6.3, -1.09, 34.44], [-0.63, 2.06, 32.87], [-8.56, -2.66, 32.87], [-7.43, 3.63, 31.24], [-6.31, -1.09, 31.25], [-0.43, 2.06, 29.88], [-8.59, -2.67, 29.73], [-2.68, 3.63, 46.91], [-1.77, 2.05, 47.15], [-5.16, -1.09, 45.59], [-4.04, 3.63, 45.55], [-2.89, 3.63, 43.94], [-1.75, 5.2, 43.97], [-5.17, -1.09, 42.38], [-4.03, 3.63, 42.38], [-2.9, 3.63, 40.79], [-1.76, 5.2, 40.79], [-5.17, 2.06, 39.2], [-4.03, 3.63, 39.2], [-2.9, 3.63, 37.62], [-1.76, 2.06, 37.61], [-5.17, -1.09, 36.03], [-4.03, 3.63, 36.03], [-2.9, 3.63, 34.44], [-1.76, 5.2, 34.45], [-5.17, -1.09, 32.85], [-4.02, 3.63, 32.87], [-2.89, 3.64, 31.24], [-1.78, 5.2, 31.27], [-5.01, -1.09, 29.79], [-4.05, 3.63, 29.73]], "relaxed_positions_A": [[-5.45, 1.04, 6.61], [-7.27, -0.01, 8.05], [-7.26, 2.09, 9.48], [-5.44, 1.05, 12.49], [-7.26, 0.0, 13.93], [-7.26, 2.1, 15.37], [-5.44, 1.05, 18.38], [-7.26, 0.0, 19.82], [-7.26, 2.1, 21.25], [-5.42, 1.0, 24.23], [-7.27, -0.01, 25.64], [-7.24, 2.08, 27.09], [-1.82, 1.04, 6.61], [-3.64, -0.01, 8.05], [-3.63, 2.09, 9.48], [-1.81, 1.05, 12.49], [-3.63, 0.0, 13.93], [-3.63, 2.1, 15.37], [-1.81, 1.05, 18.38], [-3.63, 0.0, 19.82], [-3.63, 2.1, 21.25], [-1.82, 1.0, 24.22], [-3.61, -0.01, 25.72], [-3.61, 2.11, 27.05], [-3.63, 4.18, 6.61], [-5.45, 3.13, 8.05], [-5.45, -1.06, 9.48], [-3.63, 4.19, 12.49], [-5.44, 3.14, 13.93], [-5.44, -1.05, 15.37], [-3.63, 4.19, 18.38], [-5.44, 3.14, 19.82], [-5.44, -1.05, 21.25], [-3.63, 4.22, 24.22], [-5.44, 3.1, 25.62], [-5.48, -1.08, 27.12], [-7.26, -2.1, 6.61], [-0.01, 6.27, 8.05], [-0.0, 2.09, 9.48], [-7.26, -2.1, 12.49], [0.0, 0.0, 13.93], [0.0, 2.1, 15.37], [-7.26, -2.1, 18.38], [0.0, 0.0, 19.82], [0.0, 2.1, 21.25], [-7.25, -2.11, 24.21], [-9.05, 3.12, 25.65], [-0.02, 2.08, 27.04], [-0.0, 4.18, 6.61], [-1.82, 3.13, 8.05], [-1.82, 5.23, 9.48], [0.0, 4.19, 12.49], [-1.81, 3.14, 13.93], [-1.81, 5.24, 15.37], [0.0, 4.19, 18.38], [-1.81, 3.14, 19.82], [-1.81, 5.24, 21.25], [-9.07, 1.04, 24.2], [-1.82, 3.12, 25.61], [-1.78, 5.2, 27.14], [-7.22, 0.48, 46.94], [-6.31, -1.09, 47.18], [-0.62, 5.2, 45.63], [-8.58, 0.49, 45.58], [-7.43, 0.49, 43.97], [-6.29, 2.06, 44.0], [-0.64, 5.2, 42.41], [-8.57, 0.49, 42.41], [-7.44, 0.49, 40.82], [-6.3, 2.06, 40.82], [-0.64, 2.06, 39.23], [-8.57, 0.49, 39.23], [-7.44, 0.49, 37.65], [-6.3, -1.08, 37.65], [-0.64, 5.2, 36.06], [-8.57, 0.49, 36.06], [-7.44, 0.49, 34.47], [-6.31, 2.06, 34.48], [-0.63, 5.2, 32.9], [-8.57, 0.49, 32.89], [-7.43, 0.49, 31.27], [-6.32, 2.06, 31.31], [-0.46, 5.2, 29.89], [-8.58, 0.5, 29.73], [-2.69, 0.48, 46.94], [-1.77, 5.2, 47.18], [-5.16, 2.06, 45.63], [-4.04, 0.49, 45.58], [-2.89, 0.49, 43.97], [-1.75, 2.06, 44.0], [-5.17, 2.06, 42.41], [-4.03, 0.49, 42.41], [-2.9, 0.49, 40.82], [-1.76, 2.06, 40.82], [-5.17, -1.09, 39.23], [-4.03, 0.49, 39.23], [-2.9, 0.49, 37.65], [-1.76, 5.2, 37.65], [-5.17, 2.06, 36.06], [-4.03, 0.49, 36.06], [-2.91, 0.49, 34.47], [-1.77, 2.06, 34.48], [-5.17, 2.06, 32.92], [-4.03, 0.49, 32.89], [-2.9, 0.49, 31.27], [-1.78, 2.06, 31.3], [-4.97, 2.06, 29.95], [-4.04, 0.49, 29.72], [-7.22, 3.63, 46.94], [-6.31, 2.06, 47.18], [-0.62, 2.06, 45.63], [-8.58, -2.66, 45.58], [-7.43, 3.63, 43.97], [-6.29, -1.09, 44.0], [-0.64, 2.06, 42.41], [-8.57, -2.66, 42.41], [-7.44, 3.63, 40.82], [-6.3, -1.08, 40.82], [-0.64, 5.2, 39.23], [-8.57, -2.66, 39.23], [-7.44, 3.63, 37.65], [-6.3, 2.06, 37.65], [-0.64, 2.06, 36.06], [-8.57, -2.66, 36.06], [-7.44, 3.63, 34.47], [-6.3, -1.08, 34.47], [-0.63, 2.06, 32.91], [-8.57, -2.66, 32.89], [-7.43, 3.63, 31.27], [-6.31, -1.08, 31.28], [-0.43, 2.06, 29.92], [-8.58, -2.66, 29.72], [-2.69, 3.63, 46.94], [-1.77, 2.06, 47.18], [-5.16, -1.09, 45.63], [-4.04, 3.63, 45.58], [-2.89, 3.63, 43.97], [-1.75, 5.2, 44.0], [-5.17, -1.09, 42.41], [-4.03, 3.63, 42.41], [-2.9, 3.63, 40.82], [-1.76, 5.2, 40.82], [-5.17, 2.06, 39.23], [-4.03, 3.63, 39.23], [-2.9, 3.63, 37.65], [-1.76, 2.06, 37.65], [-5.17, -1.09, 36.06], [-4.03, 3.63, 36.06], [-2.91, 3.63, 34.47], [-1.76, 5.2, 34.47], [-5.17, -1.08, 32.89], [-4.03, 3.63, 32.89], [-2.89, 3.63, 31.27], [-1.78, 5.2, 31.3], [-4.99, -1.08, 29.86], [-4.04, 3.63, 29.73]], "largest_force_eV_per_A": 0.018}, "run_times": ["structure search with the learned potential PET-MAD and D3 (156 atoms): 324 s on 16 vCPUs (AMD EPYC).", "r²SCAN+rVV10 potentials and edges of a bulk crystal in our DFT code, 2 runs (2 to 3 atoms): 5 to 6 s each on 16 vCPUs (AMD EPYC).", "HSE06 band edges of a bulk crystal in our DFT code, 2 runs (2 to 3 atoms): 4 to 8 s each on 16 vCPUs (AMD EPYC).", "r²SCAN+rVV10 relaxation of a slab in our DFT code, 3 runs (60 to 156 atoms): 33 to 390 s each on 16 vCPUs (AMD EPYC, Intel Xeon).", "r²SCAN+rVV10 single point of a slab in our DFT code, 3 runs (60 to 156 atoms): 48 to 364 s each on 16 vCPUs (AMD EPYC)."]}